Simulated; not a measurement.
{"material": "F-43m GaN(110) on Pnnm RuSb₂(110)", "family": "junctions of semiconductors and insulators", "design": {"substrate": "RuSb2", "film": "GaN F-43m", "fit": 1}, "method": "One abrupt interface between two stoichiometric slabs in vacuum, at 0 K, with the film strained to the substrate. Indices are on the axes of each space group's standard setting. Each crystal was relaxed beforehand in r²SCAN+rVV10 in VASP. The learned potential PET-MAD ranked its faces and endings, and with D3 chose the arrangement, and but for magnetic metals and some other magnets set the film's thinning and inner displacements and each slab's far face, which DFT holds as they are. r²SCAN+rVV10 in our DFT code (PAW, 480 eV, dipole correction) relaxed up to 6 Å on each side of the interface, and the same atoms of each slab alone, for up to three pairs of endings. The values are those of the pair with the highest work of separation less the cost of its two cuts, which is the potential's less what the bare slabs gain in DFT. Band edges are those of the unstrained bulk crystals in HSE06, plus any spin–orbit shift from r²SCAN in VASP, lined up by the atoms' potentials in each slab's middle, and followed to the interface along any field there.", "check_against_measurements": {"summary": "The valence offsets were compared with published measurements on 103 pairs, whatever face was measured, and the conduction offsets on 40, many of them derived from measured gaps. They were 0.91 and 0.93 eV off (root mean square). Half of the valence offsets were within 0.38 eV, but 19 missed by over 1 eV, and the worst by 3.9 eV. Sorted afterwards, those with a face that is said to be made neutral by a partly filled plane, or with a warning of a field, did no better than predicting no change, and those with a gap of over 6 eV were about 1.2 eV off. The work and the dipole are unchecked. About a fifth of the library was added after this comparison: most of its magnets, ordered alloys and semimetals, every crystal of over 24 atoms, and those with Pr, Nd or a noble gas.", "properties": {"valence offset": {"bar": "missed, with a mean error in a change of 0.92 eV, against a bar of 0.35 and 1.76 for predicting no change", "least_change_taken_as_resolved": "0.95 eV"}, "conduction offset": {"bar": "missed, with a mean error in a change of 0.70 eV, against a bar of 0.35 and 1.42 for predicting no change", "least_change_taken_as_resolved": "0.95 eV"}}}, "known_limit": "Our DFT code often warns that a k-mesh, which is shifted off Γ, lacks the crystal's symmetry. For 107 bulk crystals with that warning, the HSE06 gaps were within 0.1 eV of VASP's. Its effect on the slabs is untested.", "warnings": ["Nothing tests how far the two crystals would react in time, or whether this interface could be grown. Other faces, endings or oxygen contents can give very different values."], "caution": "Some of these results are doubtful; see the notes after them.", "substrate": {"formula": "RuSb2", "space_group": "Pnnm", "lattice_lengths_A": [5.96, 6.696, 3.201], "face": "(110)", "cells_in_the_ending": 1, "outer_planes_before_relaxing": "Sb, Sb at 1.3 Å, Ru₂ at 2.0 Å, Sb at 2.8 Å", "on_the_relaxed_bare_face": "each element's outermost atom lies at a depth of 0.0 Å for Sb and 1.6 Å for Ru", "hse06_gap_eV": 0.52, "r2scan_rvv10_gap_without_spin_orbit_coupling_eV": 0.17, "spin_orbit_coupling_included": true, "bare_ionisation_energy_eV": 4.92, "bare_electron_affinity_eV": 4.4}, "film": {"formula": "GaN", "space_group": "F-43m", "lattice_lengths_A": [4.497, 4.497, 4.497], "face": "(110)", "cells_in_the_ending": 1, "outer_planes_before_relaxing": "GaN, GaN at 1.6 Å", "on_the_relaxed_bare_face": "each element's outermost atom lies at a depth of 0.0 Å for N and 0.2 Å for Ga", "note": "The lattice lengths are the unstrained crystal's, and the bare levels the strained film's.", "hse06_gap_eV": 3.0, "r2scan_rvv10_gap_without_spin_orbit_coupling_eV": 2.14, "spin_orbit_coupling_included": true, "bare_ionisation_energy_eV": 6.65, "bare_electron_affinity_eV": 3.65}, "fit": "2 cells of GaN(110) on 1 of RuSb₂(110), with [1-10] along [001], in 28.7 Å² and 78 atoms; the film is strained by +0.7% and −0.3% in the plane and +0.2% along its normal", "values": {"valence_offset_eV": -1.13, "conduction_offset_eV": 1.35, "work_of_separation_J_per_m2": 1.67, "shortest_distance_across_A": 2.12, "interface_dipole_eV": 0.6, "alignment": "straddling (type I), with the lower conduction edge in RuSb₂ and the higher valence edge in RuSb₂"}, "standard_errors": {}, "definitions": {"valence_offset_eV": "The film's valence edge less the substrate's.", "conduction_offset_eV": "The film's conduction edge less the substrate's.", "work_of_separation_J_per_m2": "The energy to part the interface into two relaxed slabs, with the film still strained.", "shortest_distance_across_A": "The shortest distance between an atom of the substrate and one of the film.", "interface_dipole_eV": "How far joining raises the film's levels against the substrate's, from where a common vacuum level puts them."}, "search": ["the learned potential PET-MAD, with D3's dispersion, relaxed 32 placings, and has a work of separation of 1.68 J/m² for this one", "RuSb₂ ends, before relaxing and in one cell of its face, in Sb, Sb at 1.3 Å, Ru₂ at 2.0 Å, Sb at 2.8 Å", "GaN ends, before relaxing and in one cell of its face, in GaN, GaN at 1.6 Å"], "other_endings": [], "bonding": "shortest distance across 2.12 Å (N–Sb, the film's atom first); contacts within 1.17 times their covalent radii and 0.7 Å of both atoms' shortest: N–Sb 3.5 per nm² at 2.12 Å, Ga–Sb 3.5 per nm² at 2.64 Å", "structure": {"cell_A": [[3.201, 0.0, 0.0], [0.0, 8.964, 0.0], [0.0, 0.0, 53.76]], "symbols": "Sb Sb Ru Ru Sb Sb Sb Sb Ru Ru Sb Sb Sb Sb Ru Ru Sb Sb Sb Sb Ru Ru Sb Sb Sb Sb Ru Ru Sb Sb Ga N Ga N Ga N Ga N Ga N Ga N Ga N Ga N Ga N Ga N Ga N Ga N Ga N Ga N Ga N Ga N Ga N Ga N Ga N Ga N Ga N Ga N Ga N Ga N", "substrate_atoms": 30, "positions_from_the_learned_potential_A": [[0.0, 3.89, 6.71], [1.6, 8.89, 7.66], [0.0, 6.93, 8.43], [1.6, 2.45, 8.34], [1.6, 4.99, 9.24], [0.0, 1.89, 10.4], [0.0, 8.0, 10.8], [1.6, 4.89, 12.07], [0.0, 2.92, 12.85], [1.6, 7.4, 12.85], [1.6, 0.95, 13.64], [0.0, 6.85, 14.9], [0.0, 3.99, 15.26], [1.6, 0.93, 16.52], [0.0, 7.92, 17.31], [1.6, 3.44, 17.31], [1.6, 5.96, 18.09], [0.0, 2.89, 19.35], [0.0, 0.03, 19.71], [1.6, 5.93, 20.97], [0.0, 3.96, 21.76], [1.6, 8.44, 21.76], [1.6, 1.99, 22.54], [0.0, 7.88, 23.82], [0.0, 5.03, 24.14], [1.6, 1.87, 25.42], [0.0, 8.88, 26.18], [1.6, 4.43, 26.13], [1.6, 6.93, 27.06], [0.0, 3.57, 28.04], [3.2, 3.58, 46.82], [1.6, 2.69, 47.05], [1.6, 6.02, 45.49], [3.2, 4.93, 45.45], [3.2, 3.79, 43.84], [1.6, 2.67, 43.87], [1.6, 6.04, 42.27], [3.2, 4.92, 42.27], [3.2, 3.79, 40.68], [1.6, 2.68, 40.68], [1.6, 6.04, 39.09], [3.2, 4.92, 39.09], [3.2, 3.79, 37.5], [1.6, 2.68, 37.5], [1.6, 6.04, 35.9], [3.2, 4.92, 35.9], [3.2, 3.79, 34.33], [1.59, 2.68, 34.32], [1.6, 6.04, 32.74], [3.2, 4.92, 32.75], [3.2, 3.77, 31.19], [1.6, 2.67, 31.13], [1.6, 6.09, 29.57], [3.2, 4.96, 29.64], [3.2, 8.06, 46.82], [1.6, 7.18, 47.05], [1.6, 1.54, 45.49], [3.2, 0.45, 45.45], [3.2, 8.27, 43.84], [1.6, 7.15, 43.87], [1.6, 1.55, 42.27], [3.2, 0.44, 42.27], [3.2, 8.28, 40.68], [1.6, 7.16, 40.68], [1.6, 1.55, 39.09], [3.2, 0.44, 39.09], [3.2, 8.28, 37.5], [1.6, 7.16, 37.5], [1.6, 1.55, 35.9], [3.2, 0.44, 35.9], [3.2, 8.28, 34.32], [1.59, 7.16, 34.32], [1.6, 1.54, 32.74], [3.2, 0.43, 32.72], [3.2, 8.29, 31.1], [1.59, 7.17, 31.16], [1.59, 1.39, 29.63], [3.19, 0.41, 29.51]], "relaxed_positions_A": [[0.0, 3.89, 6.71], [1.6, 8.89, 7.66], [0.0, 6.93, 8.43], [1.6, 2.45, 8.34], [1.6, 4.99, 9.24], [0.0, 1.89, 10.4], [0.0, 8.0, 10.8], [1.6, 4.89, 12.07], [0.0, 2.92, 12.85], [1.6, 7.4, 12.85], [1.6, 0.95, 13.64], [0.0, 6.85, 14.9], [0.0, 3.99, 15.26], [1.6, 0.93, 16.52], [0.0, 7.92, 17.31], [1.6, 3.44, 17.31], [1.6, 5.96, 18.09], [0.0, 2.89, 19.35], [0.0, 0.03, 19.71], [1.6, 5.93, 20.97], [0.0, 3.96, 21.76], [1.6, 8.44, 21.76], [1.6, 1.99, 22.54], [0.0, 7.87, 23.81], [0.0, 5.02, 24.14], [1.6, 1.88, 25.42], [0.0, 8.87, 26.17], [1.6, 4.45, 26.13], [1.6, 6.93, 27.06], [0.0, 3.59, 28.03], [3.2, 3.58, 46.84], [1.6, 2.69, 47.06], [1.6, 6.02, 45.51], [3.2, 4.93, 45.47], [3.2, 3.79, 43.86], [1.6, 2.67, 43.88], [1.6, 6.03, 42.29], [3.2, 4.92, 42.29], [3.2, 3.79, 40.7], [1.59, 2.68, 40.7], [1.6, 6.03, 39.1], [3.2, 4.92, 39.1], [3.2, 3.79, 37.51], [1.59, 2.68, 37.51], [1.6, 6.03, 35.92], [3.2, 4.92, 35.92], [3.2, 3.79, 34.34], [1.59, 2.68, 34.33], [1.59, 6.04, 32.75], [3.2, 4.92, 32.76], [3.2, 3.78, 31.2], [1.6, 2.69, 31.15], [1.6, 6.11, 29.57], [3.2, 4.97, 29.64], [3.2, 8.06, 46.84], [1.6, 7.17, 47.06], [1.6, 1.54, 45.51], [3.2, 0.44, 45.47], [3.2, 8.27, 43.86], [1.6, 7.15, 43.88], [1.6, 1.55, 42.29], [3.2, 0.43, 42.29], [3.2, 8.28, 40.7], [1.59, 7.16, 40.7], [1.6, 1.55, 39.1], [3.2, 0.43, 39.1], [3.2, 8.28, 37.51], [1.59, 7.16, 37.51], [1.6, 1.55, 35.92], [3.2, 0.43, 35.92], [3.2, 8.28, 34.33], [1.59, 7.16, 34.34], [1.6, 1.54, 32.75], [3.2, 0.43, 32.74], [3.19, 8.28, 31.11], [1.59, 7.17, 31.17], [1.59, 1.39, 29.66], [3.19, 0.41, 29.53]], "largest_force_eV_per_A": 0.057}, "notes_on_the_results": {"warnings": ["Alone, the slab of RuSb₂ has states deep in its gap, as a face that isn't fully reconstructed does. Its bare levels, the dipole and the work may therefore be far from a real surface's, and so may the line-up where the crystals hardly bond.", "The joined cell has next to no gap in r²SCAN, so the offsets depend on how the states there are filled."]}, "run_times": ["structure search with the learned potential PET-MAD and D3 (78 atoms): 185 s on 16 vCPUs (Intel Xeon).", "r²SCAN+rVV10 potentials and edges of a bulk crystal in our DFT code, 2 runs (2 to 6 atoms): 5 to 6 s each on 16 vCPUs (AMD EPYC).", "HSE06 band edges of a bulk crystal in our DFT code, 2 runs (2 to 6 atoms): 4 to 38 s each on 16 vCPUs (AMD EPYC, Intel Xeon).", "r²SCAN+rVV10 relaxation of a slab in our DFT code, 3 runs (30 to 78 atoms): 43 to 118 s each on 16 vCPUs (AMD EPYC).", "r²SCAN+rVV10 single point of a slab in our DFT code, 3 runs (30 to 78 atoms): 32 to 236 s each on 16 vCPUs (AMD EPYC, Intel Xeon)."]}